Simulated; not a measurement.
{"formula": "Ag2P2O5F2", "space_group": "C2/c", "property": "Bader charges", "method": {"name": "r²SCAN+rVV10, with Bader's analysis of the density", "program": "our DFT code", "known_error": "In our tests on over 100 crystals, our DFT code's and VASP's mean charges of an element differed by 0.01 e in the median, and by about 0.3 e at most, in perchlorates, where our DFT code's match a calculation with all the electrons."}, "notes": ["Sites are numbered by element in the order of the structure's list, and are given only where an element's atoms differ by 0.05 e or more.", "A Bader charge is not an oxidation state: in a salt it's usually smaller, and in an alloy it also counts how the atoms share the space.", "Our own script averages the atoms' charges, and gives any maximum of the density on a bond between two like atoms of a non-metal or metalloid to those atoms.", "The remaining notes are on the crystal's structure and ground state.", "r²SCAN+rVV10 puts Cu's and Ag's filled d levels too high, so such a compound's gap is typically 0.8 to 1.5 eV too narrow, and can close."], "structure": {"cell": {"a": 11.863, "b": 7.425, "c": 6.522, "beta": 90.94}, "sites": [["Ag", "8f", 0.1389, 0.1289, 0.3741], ["P", "8f", 0.1043, 0.2924, 0.8688], ["O", "4e", 0, 0.6158, 0.25], ["O", "8f", 0.0628, 0.177, 0.0388], ["O", "8f", 0.1864, 0.2136, 0.7233], ["F", "8f", 0.1559, 0.4684, 0.9595]], "relaxed_in": "r²SCAN+rVV10", "starting_structure": "a guess, made by putting other elements into another crystal's structure, and relaxing or resizing it with learned potentials"}, "values": {"mean_charges_e": {"Ag": 0.77, "P": 3.87, "O": -1.52, "F": -0.84}, "charges_of_unlike_sites_e": {"O1": -1.6, "O2": -1.5, "O3": -1.5}, "mean_basin_volumes_Å3": {"Ag": 18.8, "P": 2.9, "O": 14.6, "F": 13.7}}, "ground_state": {"method": "r²SCAN+rVV10", "program": "our DFT code", "energy_above_hull_meV_per_atom": 2, "magnetic_order": "none"}, "run_times": {"this_property": ["Our DFT code, r²SCAN+rVV10 single point with Bader charges (22 atoms, 144 k-points): 21 s on 16 vCPUs (AMD EPYC)."]}}